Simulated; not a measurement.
{"formula": "Ac2GeI2", "space_group": "P-3m1", "property": "Bader charges", "method": {"name": "r²SCAN+rVV10, with Bader's analysis of the density", "program": "our DFT code", "known_error": "In our tests on over 100 crystals, our DFT code's and VASP's mean charges of an element differed by 0.01 e in the median, and by about 0.3 e at most, in perchlorates, where our DFT code's match a calculation with all the electrons."}, "notes": ["A Bader charge is not an oxidation state: in a salt it's usually smaller, and in an alloy it also counts how the atoms share the space.", "Our own script averages the atoms' charges, and gives any maximum of the density on a bond between two like atoms of a non-metal or metalloid to those atoms.", "The values leave out spin–orbit coupling."], "caution": "The crystal's structure or ground state is in some doubt; see the notes after the results.", "structure": {"cell": {"a": 4.654, "c": 11.023}, "sites": [["Ac", "2d", "1/3", "2/3", 0.1568], ["Ge", "1a", 0, 0, 0], ["I", "2d", "1/3", "2/3", 0.6514]], "relaxed_in": "r²SCAN+rVV10", "starting_structure": "a guess, made by putting other elements into another crystal's structure, and relaxing or resizing it with learned potentials"}, "values": {"mean_charges_e": {"Ac": 1.8, "Ge": -2.13, "I": -0.74}, "mean_basin_volumes_Å3": {"Ac": 28.3, "Ge": 42.0, "I": 53.1}}, "ground_state": {"method": "r²SCAN+rVV10", "program": "our DFT code", "energy_above_hull_meV_per_atom": 0, "magnetic_order": "none"}, "notes_on_the_results": {"notes": ["The remaining notes are on the crystal's structure and ground state.", "At its size, the gap in r²SCAN+rVV10 is typically 20 to 40% too narrow, by our tests, and can be under half the real one."]}, "run_times": {"this_property": ["Our DFT code, r²SCAN+rVV10 single point with Bader charges (5 atoms, 243 k-points): 33 s on 4 vCPUs (Intel Xeon)."]}}